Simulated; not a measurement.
{"material": "I-4 Hg₂GeSe₄(001) on Fm-3m PbS(100)", "family": "junctions of semiconductors and insulators", "design": {"substrate": "PbS", "film": "Hg2GeSe4", "fit": 1}, "method": "One abrupt interface between two stoichiometric slabs in vacuum, at 0 K, with the film strained to the substrate. Indices are on the axes of each space group's standard setting. Each crystal was relaxed beforehand in r²SCAN+rVV10 in VASP. The learned potential PET-MAD ranked its faces and endings, and with D3 chose the arrangement, and but for magnetic metals and some other magnets set the film's thinning and inner displacements and each slab's far face, which DFT holds as they are. r²SCAN+rVV10 in our DFT code (PAW, 480 eV, dipole correction) relaxed up to 6 Å on each side of the interface, and the same atoms of each slab alone, for up to three pairs of endings. The values are those of the pair with the highest work of separation less the cost of its two cuts, which is the potential's less what the bare slabs gain in DFT. Band edges are those of the unstrained bulk crystals in HSE06, plus any spin–orbit shift, lined up by the atoms' potentials in each slab's middle, and followed to the interface along any field there. The spin–orbit shifts of PbS are HSE06's own, on that build. They're how far the whole zone's edges move, against the mean potential, when the coupling is turned on. The spin–orbit shifts of Hg₂GeSe₄ are from r²SCAN in VASP.", "check_against_measurements": {"summary": "The valence offsets were compared with published measurements on 103 pairs, whatever face was measured, and the conduction offsets on 40, many of them derived from measured gaps. They were 0.91 and 0.93 eV off (root mean square). Half of the valence offsets were within 0.38 eV, but 19 missed by over 1 eV, and the worst by 3.9 eV. Sorted afterwards, those with a face that is said to be made neutral by a partly filled plane, or with a warning of a field, did no better than predicting no change, and those with a gap of over 6 eV were about 1.2 eV off. The work and the dipole are unchecked. About a fifth of the library was added after this comparison: most of its magnets, ordered alloys and semimetals, every crystal of over 24 atoms, and those with Pr, Nd or a noble gas.", "properties": {"valence offset": {"bar": "missed, with a mean error in a change of 0.92 eV, against a bar of 0.35 and 1.76 for predicting no change", "least_change_taken_as_resolved": "0.95 eV"}, "conduction offset": {"bar": "missed, with a mean error in a change of 0.70 eV, against a bar of 0.35 and 1.42 for predicting no change", "least_change_taken_as_resolved": "0.95 eV"}}}, "known_limit": "Our DFT code often warns that a k-mesh, which is shifted off Γ, lacks the crystal's symmetry. For 107 bulk crystals with that warning, the HSE06 gaps were within 0.1 eV of VASP's. Its effect on the slabs is untested.", "warnings": ["Nothing tests how far the two crystals would react in time, or whether this interface could be grown. Other faces, endings or oxygen contents can give very different values."], "caution": "Some of these results are doubtful; see the notes after them.", "substrate": {"formula": "PbS", "space_group": "Fm-3m", "lattice_lengths_A": [5.944, 5.944, 5.944], "face": "(100)", "cells_in_the_ending": 1, "outer_planes_before_relaxing": "PbS, PbS at 3.0 Å", "on_the_relaxed_bare_face": "each element's outermost atom lies at a depth of 0.0 Å for Pb and 0.0 Å for S", "hse06_gap_eV": 0.3, "r2scan_rvv10_gap_without_spin_orbit_coupling_eV": 0.59, "spin_orbit_coupling_included": true, "bare_ionisation_energy_eV": 4.41, "bare_electron_affinity_eV": 4.1}, "film": {"formula": "Hg2GeSe4", "space_group": "I-4", "lattice_lengths_A": [5.728, 5.728, 11.331], "face": "(001)", "cells_in_the_ending": 2, "outer_planes_before_relaxing": "Hg, Se₄ at 1.3 Å, Hg₂Ge₂ at 2.8 Å", "on_the_relaxed_bare_face": "each element's outermost atom lies at a depth of 0.0 Å for Se, 0.0 Å for Hg and 1.5 Å for Ge", "note": "The lattice lengths are the unstrained crystal's, and the bare levels the strained film's.", "hse06_gap_eV": 1.12, "r2scan_rvv10_gap_without_spin_orbit_coupling_eV": 0.77, "spin_orbit_coupling_included": true, "bare_ionisation_energy_eV": 5.82, "bare_electron_affinity_eV": 4.69}, "fit": "2 cells of Hg₂GeSe₄(001) on 4 of PbS(100), with [100] along [001], in 70.7 Å² and 120 atoms; the film is strained by +3.8% and +3.8% in the plane and −4.4% along its normal", "values": {"valence_offset_eV": -1.09, "conduction_offset_eV": -0.27, "work_of_separation_J_per_m2": 0.41, "shortest_distance_across_A": 2.71, "interface_dipole_eV": 0.32, "alignment": "staggered (type II), with the lower conduction edge in Hg₂GeSe₄ and the higher valence edge in PbS"}, "standard_errors": {"valence_offset_eV": 0.2, "conduction_offset_eV": 0.2, "interface_dipole_eV": 0.2}, "definitions": {"valence_offset_eV": "The film's valence edge less the substrate's.", "conduction_offset_eV": "The film's conduction edge less the substrate's.", "work_of_separation_J_per_m2": "The energy to part the interface into two relaxed slabs, with the film still strained.", "shortest_distance_across_A": "The shortest distance between an atom of the substrate and one of the film.", "interface_dipole_eV": "How far joining raises the film's levels against the substrate's, from where a common vacuum level puts them.", "standard_errors": "Rough allowances for tied endings, a field in a slab, charge in r²SCAN's bands or a semimetal's gap on the k-mesh. They aren't statistical, and leave out the method's own error."}, "search": ["the learned potential PET-MAD, with D3's dispersion, relaxed 32 placings, and has a work of separation of 0.42 J/m² for this one", "PbS ends, before relaxing and in one cell of its face, in PbS, PbS at 3.0 Å", "Hg₂GeSe₄(001) is made neutral by a partly filled outer plane, and ends, before relaxing and in 2 cells of its face, in Hg, Se₄ at 1.3 Å, Hg₂Ge₂ at 2.8 Å"], "other_endings": [], "bonding": "shortest distance across 2.71 Å (Hg–S, the film's atom first); contacts within 1.17 times their covalent radii and 0.7 Å of both atoms' shortest: Hg–S 1.4 per nm² at 2.71 Å", "structure": {"cell_A": [[4.203, 4.203, 0.0], [-8.407, 8.407, 0.0], [0.0, 0.0, 57.6]], "symbols": "Pb S Pb S Pb S Pb S Pb S Pb S Pb S Pb S Pb S Pb S Pb S Pb S Pb S Pb S Pb S Pb S Pb S Pb S Pb S Pb S Pb S Pb S Pb S Pb S Pb S Pb S Pb S Pb S Pb S Pb S Pb S Pb S Hg Se Se Se Se Hg Ge Hg Ge Se Se Se Se Hg Hg Se Se Se Se Hg Ge Hg Ge Se Se Se Se Hg Hg Se Se Se Se Hg Ge Hg Ge Se Se Se Se Hg Hg Se Se Se Se Hg Ge Hg Ge Se Se Se Se Hg", "substrate_atoms": 64, "positions_from_the_learned_potential_A": [[-2.1, 6.31, 7.16], [-4.2, 4.21, 7.2], [-4.2, 4.2, 9.98], [-2.1, 6.3, 9.93], [-2.1, 6.3, 13.09], [-4.2, 4.2, 13.09], [0.0, 8.41, 16.06], [-2.1, 6.3, 16.06], [-2.1, 6.3, 19.03], [0.0, 8.41, 19.03], [0.0, 8.41, 22.0], [-2.1, 6.3, 22.0], [-2.09, 6.33, 25.09], [-4.18, 4.22, 25.04], [-4.17, 4.3, 27.84], [-2.06, 6.31, 27.86], [-6.3, 6.31, 7.16], [-4.2, 8.41, 7.2], [-4.2, 8.4, 9.98], [-6.3, 6.3, 9.93], [-6.3, 6.3, 13.09], [-4.2, 8.41, 13.09], [-4.2, 8.41, 16.06], [-6.3, 6.3, 16.06], [-2.1, 10.51, 19.03], [-4.2, 8.41, 19.03], [-4.2, 8.41, 22.0], [-2.1, 10.51, 22.0], [-2.13, 10.53, 25.07], [-4.21, 8.41, 25.01], [-4.25, 8.38, 27.96], [-6.31, 6.35, 27.89], [-6.3, 10.51, 7.16], [0.01, 0.01, 7.2], [-8.4, 8.4, 9.98], [-6.3, 10.51, 9.93], [2.1, 2.1, 13.09], [0.0, 0.0, 13.09], [0.0, 0.0, 16.06], [2.1, 2.1, 16.06], [-6.3, 10.51, 19.03], [0.0, 0.0, 19.03], [0.0, 0.0, 22.0], [-6.3, 10.51, 22.0], [-6.31, 10.49, 25.1], [4.19, 4.2, 25.07], [-4.15, 12.55, 28.0], [-6.34, 10.45, 27.87], [-2.1, 2.1, 7.16], [0.01, 4.21, 7.2], [0.0, 4.2, 9.98], [-2.1, 2.1, 9.93], [-2.1, 2.1, 13.09], [0.0, 4.2, 13.09], [-0.0, 4.2, 16.06], [-2.1, 2.1, 16.06], [2.1, 6.3, 19.03], [-0.0, 4.2, 19.03], [-0.0, 4.2, 22.0], [-2.1, 2.1, 22.0], [2.09, 6.28, 25.12], [-0.02, 4.19, 25.04], [-0.08, 4.13, 27.94], [-2.14, 2.15, 28.0], [-3.85, 10.8, 50.44], [2.11, 2.66, 50.23], [-1.59, 2.2, 50.34], [-1.92, 6.81, 50.33], [-5.61, 6.36, 50.23], [-1.74, 4.5, 49.04], [2.37, 4.68, 48.84], [-5.94, 8.7, 48.53], [-1.67, 8.54, 48.83], [0.52, 4.76, 47.36], [-8.34, 8.45, 47.37], [-3.56, 8.98, 47.36], [-4.02, 4.26, 47.37], [0.35, 2.41, 46.12], [-3.85, 6.61, 46.12], [-1.99, 2.61, 44.82], [-1.5, 6.4, 44.83], [-6.2, 6.82, 44.82], [-5.71, 10.61, 44.83], [-1.74, 8.71, 43.38], [-1.75, 4.51, 43.39], [2.47, 4.51, 43.38], [-5.95, 8.71, 43.39], [-3.62, 4.78, 41.94], [0.14, 4.25, 41.95], [-7.83, 8.98, 41.94], [-4.06, 8.45, 41.95], [0.35, 6.61, 40.7], [-3.85, 10.81, 40.7], [-1.99, 6.82, 39.41], [-5.71, 6.4, 39.41], [2.21, 2.61, 39.41], [-1.5, 2.2, 39.41], [-5.94, 8.71, 37.96], [-1.75, 8.71, 37.98], [-1.74, 4.51, 37.96], [2.46, 4.51, 37.98], [-3.62, 8.98, 36.53], [-4.06, 4.25, 36.54], [0.58, 4.78, 36.53], [-8.27, 8.45, 36.54], [-3.84, 6.6, 35.42], [0.09, 2.44, 35.39], [-6.12, 6.77, 33.92], [-5.82, 10.32, 34.16], [-2.03, 2.59, 33.83], [-1.47, 6.45, 33.99], [3.31, 3.7, 32.61], [-5.86, 8.62, 32.45], [-1.89, 8.65, 32.59], [-1.69, 4.54, 32.61], [0.65, 0.69, 31.08], [-4.02, 8.86, 31.03], [-3.6, 4.85, 31.12], [0.25, 4.16, 31.2], [0.64, 6.57, 30.8]], "relaxed_positions_A": [[-2.1, 6.31, 7.16], [-4.2, 4.21, 7.2], [-4.2, 4.2, 9.98], [-2.1, 6.3, 9.93], [-2.1, 6.3, 13.09], [-4.2, 4.2, 13.09], [0.0, 8.41, 16.06], [-2.1, 6.3, 16.06], [-2.1, 6.3, 19.03], [0.0, 8.41, 19.03], [0.0, 8.41, 22.0], [-2.1, 6.3, 22.0], [-2.1, 6.33, 25.07], [-4.19, 4.22, 25.03], [-4.27, 4.32, 27.8], [-2.06, 6.36, 27.88], [-6.3, 6.31, 7.16], [-4.2, 8.41, 7.2], [-4.2, 8.4, 9.98], [-6.3, 6.3, 9.93], [-6.3, 6.3, 13.09], [-4.2, 8.41, 13.09], [-4.2, 8.41, 16.06], [-6.3, 6.3, 16.06], [-2.1, 10.51, 19.03], [-4.2, 8.41, 19.03], [-4.2, 8.41, 22.0], [-2.1, 10.51, 22.0], [-2.15, 10.54, 25.03], [-4.22, 8.41, 25.03], [-4.25, 8.38, 27.94], [-6.34, 6.32, 27.89], [-6.3, 10.51, 7.16], [0.01, 0.01, 7.2], [-8.4, 8.4, 9.98], [-6.3, 10.51, 9.93], [2.1, 2.1, 13.09], [0.0, 0.0, 13.09], [0.0, 0.0, 16.06], [2.1, 2.1, 16.06], [-6.3, 10.51, 19.03], [0.0, 0.0, 19.03], [0.0, 0.0, 22.0], [-6.3, 10.51, 22.0], [-6.32, 10.49, 25.09], [4.17, 4.21, 25.08], [-4.2, 12.51, 27.98], [-6.34, 10.48, 27.9], [-2.1, 2.1, 7.16], [0.01, 4.21, 7.2], [0.0, 4.2, 9.98], [-2.1, 2.1, 9.93], [-2.1, 2.1, 13.09], [0.0, 4.2, 13.09], [0.0, 4.2, 16.06], [-2.1, 2.1, 16.06], [2.1, 6.3, 19.03], [0.0, 4.2, 19.03], [0.0, 4.2, 22.0], [-2.1, 2.1, 22.0], [2.06, 6.27, 25.01], [-0.03, 4.19, 25.05], [-0.08, 4.11, 27.93], [-2.18, 2.1, 28.06], [-3.82, 10.8, 50.38], [2.14, 2.65, 50.17], [-1.56, 2.2, 50.28], [-1.89, 6.8, 50.27], [-5.57, 6.35, 50.17], [-1.7, 4.5, 48.98], [2.41, 4.68, 48.77], [-5.91, 8.69, 48.47], [-1.63, 8.53, 48.77], [0.56, 4.76, 47.3], [-8.3, 8.45, 47.31], [-3.53, 8.97, 47.3], [-3.98, 4.26, 47.3], [0.39, 2.4, 46.05], [-3.81, 6.6, 46.05], [-1.95, 2.61, 44.76], [-1.47, 6.4, 44.76], [-6.16, 6.81, 44.76], [-5.67, 10.6, 44.76], [-1.7, 8.7, 43.32], [-1.71, 4.51, 43.33], [2.51, 4.5, 43.32], [-5.91, 8.71, 43.33], [-3.59, 4.77, 41.88], [0.18, 4.24, 41.89], [-7.79, 8.98, 41.88], [-4.03, 8.44, 41.89], [0.39, 6.6, 40.64], [-3.81, 10.81, 40.64], [-1.95, 6.81, 39.35], [-5.67, 6.4, 39.35], [2.25, 2.61, 39.35], [-1.47, 2.19, 39.35], [-5.9, 8.7, 37.9], [-1.71, 8.71, 37.91], [-1.7, 4.5, 37.9], [2.49, 4.51, 37.91], [-3.59, 8.98, 36.46], [-4.03, 4.24, 36.48], [0.62, 4.77, 36.46], [-8.23, 8.44, 36.48], [-3.8, 6.6, 35.26], [0.12, 2.44, 35.24], [-6.12, 6.76, 33.91], [-5.79, 10.33, 34.16], [-2.05, 2.61, 33.81], [-1.43, 6.45, 33.98], [3.33, 3.72, 32.59], [-5.82, 8.61, 32.46], [-1.78, 8.63, 32.49], [-1.69, 4.55, 32.57], [0.7, 0.67, 31.06], [-3.98, 8.88, 31.04], [-3.6, 4.83, 31.1], [0.25, 4.18, 31.21], [0.83, 6.53, 30.48]], "largest_force_eV_per_A": 0.049}, "notes_on_the_results": {"warnings": ["Spin–orbit coupling may close or invert PbS's gap, so its edges may be out by a few tenths of an eV.", "Hg₂GeSe₄'s bare levels, and so the dipole, are those of its partly filled plane, and may be far from a real surface's. So may the line-up, where the crystals hardly bond.", "In r²SCAN's narrower gaps the two crystals' bands overlap, so charge that passes between them may make the offsets too small.", "Alone, the slab of Hg₂GeSe₄ has rearranged, moving an atom of Hg by 1.2 Å, much as in the joined cell. Its bare levels are that slab's, and the work is measured against it.", "The comparison with measurements had no search of the whole zone, and took every spin–orbit shift from r²SCAN, so it doesn't test how the edges of PbS are found here."]}, "run_times": ["structure search with the learned potential PET-MAD and D3 (120 atoms): 227 s on 16 vCPUs (AMD EPYC).", "r²SCAN+rVV10 potentials and edges of a bulk crystal in our DFT code, 2 runs (2 to 7 atoms): 5 to 12 s each on 16 vCPUs (AMD EPYC).", "HSE06 band edges of a bulk crystal in our DFT code, 2 runs (2 to 7 atoms): 8 to 19 s each on 16 vCPUs (AMD EPYC).", "r²SCAN+rVV10 relaxation of a slab in our DFT code, 3 runs (56 to 120 atoms): 36 to 724 s each on 16 vCPUs (AMD EPYC, Intel Xeon).", "r²SCAN+rVV10 single point of a slab in our DFT code, 3 runs (56 to 120 atoms): 26 to 145 s each on 16 vCPUs (Intel Xeon).", "HSE06 band edges of PbS, at listed points and over the zone, in our DFT code (2 atoms): 9 s on 16 vCPUs (AMD EPYC).", "HSE06 band edges of PbS over the zone, without and with spin–orbit coupling, each started from r²SCAN, in our DFT code (2 atoms): 54 s on 16 vCPUs (Intel Xeon).", "HSE06 band edges of Hg₂GeSe₄, at listed points and over the zone, in our DFT code (7 atoms): 22 s on 16 vCPUs (AMD EPYC)."]}